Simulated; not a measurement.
{"formula": "Ba2SnTe2Se2", "space_group": "P2_1/m", "property": "effective masses", "method": {"name": "r²SCAN+rVV10 without spin–orbit coupling or phonons, as the bare bands' conductivity masses, averaged over each edge's carriers at 300 K", "program": "The DFT code and BoltzTraP2 26.3.1", "known_error": "In our tests against HSE06 with spin–orbit coupling, r²SCAN's mean masses were 8% off for the electrons of 12 semiconductors and 13% off for the holes of nine, which were mostly too light."}, "notes": ["A carrier's mass is the harmonic mean over directions.", "The distance to the next band is the least at one k-point, among the states within 0.1 eV of the edge.", "Spin–orbit coupling on its heavy atoms can change the masses markedly.", "Coordinates of k are in the reciprocal axes of the conventional cell.", "The remaining notes are on the crystal's structure and ground state.", "Without spin–orbit coupling, a narrow gap in r²SCAN+rVV10 of a compound of Sb, Te, Hg or Tl can be too wide as well as too narrow.", "With spin–orbit coupling a gap in r²SCAN+rVV10 is usually too narrow, so it needn't be nearer the real one than the gap without."], "values": {"electron_mass_mₑ": 0.45, "electron_masses_by_direction_mₑ": {"at 2° from c": 0.19, "along b": 1.3, "at 2° from the normal to the bc plane": 1.4}, "electron_density_of_states_mass_mₑ": 0.67, "effective_density_of_conduction_states_at_300_K_per_cm3": 1.4e+19, "conduction_bottom_at": "zone-boundary point k = (0.5, 0, 0)", "distance_to_the_next_conduction_band_eV": 0.24, "hole_mass_mₑ": 0.52, "hole_masses_by_direction_mₑ": {"along b": 0.24, "at 4° from the normal to the bc plane": 1.2, "at 4° from c": 1.3}, "hole_density_of_states_mass_mₑ": 0.67, "effective_density_of_valence_states_at_300_K_per_cm3": 1.4e+19, "valence_top_at": "Γ", "distance_to_the_next_valence_band_eV": 0.44}, "structure": {"cell": {"a": 7.681, "b": 7.309, "c": 9.209, "beta": 107.44}, "sites": [["Ba", "2e", 0.2125, 0.25, 0.0498], ["Ba", "2e", 0.226, 0.25, 0.5604], ["Sn", "2e", 0.7702, 0.25, 0.6898], ["Te", "2e", 0.5894, 0.25, 0.3868], ["Te", "2e", 0.6021, 0.25, 0.9112], ["Se", "4f", 0.0012, 0.0105, 0.2528]], "relaxed_in": "r²SCAN+rVV10", "starting_structure": "a guess, made by putting other elements into another crystal's structure, and relaxing or resizing it with learned potentials"}, "ground_state": {"method": "r²SCAN+rVV10", "program": "dft", "energy_above_hull_meV_per_atom": 0, "magnetic_order": "none"}, "run_times": {"this_property": ["r²SCAN+rVV10 single point with band energies, 6 runs (14 atoms, 24 k-points): from 13 s (bands at 35 k-points) to 46 s (bands at 320 k-points) on 16 vCPUs (AMD EPYC), summing to 3.3 min.", "BoltzTraP2, band interpolation and Boltzmann transport (14 atoms, 4 bands, 701 irreducible k-points): 13 s on 4 vCPUs (AMD EPYC).", "Together these used 54 vCPU-minutes."]}}